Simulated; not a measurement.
{"series": "On the (110) face of a rutile dioxide, Hacnac hands one acnac to a metal atom, while the rest of it bonds to an O atom", "what_changes": "the compound", "about": "These values are gathered from the members' own records, and the series may have further members that aren't given here. A pair of members is compared in the methods that have both. The methods disagree on it if two put it in opposite orders, each by more than any stated margin, and it's otherwise too close to tell if one is within that margin. Signs are counted likewise. A percentage is null where the mean size is within the margin. Agreement between methods doesn't show that they're right.", "quantities": [{"quantity": "the barrier from the lowest earlier minimum on the surface to the saddle, in eV", "methods_and_checks": ["A model of a step in thermal atomic layer etching. Materials and reagents are varied systematically, so this pair needn't be a known or workable etch. A star marks what is bound to the surface. Each gas is the one written molecule, though some would condense or form dimers, as those of Al and Ga do strongly. Plane-wave PAW DFT on slabs in the DFT code, with no zero-point terms. A learned potential proposed the structures, r²SCAN+rVV10 converged them, and any other method is a single point on those. This sort of step hasn't been checked against measurements on surfaces. RPBE has no dispersion term, so can put a state that dispersion binds, as it does a large adsorbed molecule, far too high. The methods' agreement is therefore also counted without it. A search with twice the effort and another seed led DFT to a highest saddle or a product over 0.1 eV lower in 8 of 28 repeated cases (by up to 1.19 eV), and to another sort of outcome in 3. On bare oxides alone, it found a lower one in 4 of 7."], "members": [{"member": "SnO₂", "note": "O* + Hacnac → O–H* + acnac*. acnac is 4-iminopent-2-en-2-olate. H goes to a bridging O that isn't bonded to that Sn atom. Its own record lists a doubt.", "r²SCAN+rVV10": 0.28, "HSE06-D3(BJ)": 0.26, "rev-vdW-DF2": 0.24, "RPBE": 0.23}, {"member": "TiO₂", "note": "O* + Hacnac → O–H* + acnac*. acnac is 4-iminopent-2-en-2-olate. H goes to a bridging O that isn't bonded to that Ti atom. Its own record lists a doubt.", "r²SCAN+rVV10": 0.63, "HSE06-D3(BJ)": 0.65, "rev-vdW-DF2": 0.6, "RPBE": 0.68, "ωB97M-V": 0.82}], "agreement": {"margin": 0.03, "all methods but RPBE": {"on_each_member's_sign": {"agree": 2, "disagree": 0}, "on_each_pair's_order": {"agree": 1, "disagree": 0}}, "all methods": {"on_each_member's_sign": {"agree": 2, "disagree": 0}, "on_each_pair's_order": {"agree": 1, "disagree": 0}}, "HSE06-D3(BJ) against r²SCAN+rVV10": {"on_each_member's_sign": {"agree": 2, "disagree": 0}, "on_each_pair's_order": {"agree": 1, "disagree": 0}, "mean_difference": 0.0, "mean_absolute_difference_as_percent_of_the_mean_size": 4.4, "mean_absolute_difference_in_changes_between_members_as_percent_of_their_mean_size": 11.4}, "rev-vdW-DF2 against r²SCAN+rVV10": {"on_each_member's_sign": {"agree": 2, "disagree": 0}, "on_each_pair's_order": {"agree": 1, "disagree": 0}, "mean_difference": -0.035, "mean_absolute_difference_as_percent_of_the_mean_size": 7.7, "mean_absolute_difference_in_changes_between_members_as_percent_of_their_mean_size": 2.9}, "RPBE against r²SCAN+rVV10": {"on_each_member's_sign": {"agree": 2, "disagree": 0}, "on_each_pair's_order": {"agree": 1, "disagree": 0}, "mean_difference": 0.0, "mean_absolute_difference_as_percent_of_the_mean_size": 11.0, "mean_absolute_difference_in_changes_between_members_as_percent_of_their_mean_size": 28.6}}}, {"quantity": "the largest rise on the whole way from the reactants to the products, any desorption included, in eV", "methods_and_checks": ["A model of a step in thermal atomic layer etching. Materials and reagents are varied systematically, so this pair needn't be a known or workable etch. A star marks what is bound to the surface. Each gas is the one written molecule, though some would condense or form dimers, as those of Al and Ga do strongly. Plane-wave PAW DFT on slabs in the DFT code, with no zero-point terms. A learned potential proposed the structures, r²SCAN+rVV10 converged them, and any other method is a single point on those. This sort of step hasn't been checked against measurements on surfaces. RPBE has no dispersion term, so can put a state that dispersion binds, as it does a large adsorbed molecule, far too high. The methods' agreement is therefore also counted without it. A search with twice the effort and another seed led DFT to a highest saddle or a product over 0.1 eV lower in 8 of 28 repeated cases (by up to 1.19 eV), and to another sort of outcome in 3. On bare oxides alone, it found a lower one in 4 of 7."], "members": [{"member": "SnO₂", "note": "O* + Hacnac → O–H* + acnac*. acnac is 4-iminopent-2-en-2-olate. H goes to a bridging O that isn't bonded to that Sn atom. Its own record lists a doubt.", "r²SCAN+rVV10": 0.28, "HSE06-D3(BJ)": 0.26, "rev-vdW-DF2": 0.24, "RPBE": 0.23}, {"member": "TiO₂", "note": "O* + Hacnac → O–H* + acnac*. acnac is 4-iminopent-2-en-2-olate. H goes to a bridging O that isn't bonded to that Ti atom. Its own record lists a doubt.", "r²SCAN+rVV10": 0.63, "HSE06-D3(BJ)": 0.65, "rev-vdW-DF2": 0.6, "RPBE": 0.68, "ωB97M-V": 0.82}], "agreement": {"margin": 0.03, "all methods but RPBE": {"on_each_member's_sign": {"agree": 2, "disagree": 0}, "on_each_pair's_order": {"agree": 1, "disagree": 0}}, "all methods": {"on_each_member's_sign": {"agree": 2, "disagree": 0}, "on_each_pair's_order": {"agree": 1, "disagree": 0}}, "HSE06-D3(BJ) against r²SCAN+rVV10": {"on_each_member's_sign": {"agree": 2, "disagree": 0}, "on_each_pair's_order": {"agree": 1, "disagree": 0}, "mean_difference": 0.0, "mean_absolute_difference_as_percent_of_the_mean_size": 4.4, "mean_absolute_difference_in_changes_between_members_as_percent_of_their_mean_size": 11.4}, "rev-vdW-DF2 against r²SCAN+rVV10": {"on_each_member's_sign": {"agree": 2, "disagree": 0}, "on_each_pair's_order": {"agree": 1, "disagree": 0}, "mean_difference": -0.035, "mean_absolute_difference_as_percent_of_the_mean_size": 7.7, "mean_absolute_difference_in_changes_between_members_as_percent_of_their_mean_size": 2.9}, "RPBE against r²SCAN+rVV10": {"on_each_member's_sign": {"agree": 2, "disagree": 0}, "on_each_pair's_order": {"agree": 1, "disagree": 0}, "mean_difference": 0.0, "mean_absolute_difference_as_percent_of_the_mean_size": 11.0, "mean_absolute_difference_in_changes_between_members_as_percent_of_their_mean_size": 28.6}}}, {"quantity": "the saddle's energy from the gas, in eV", "methods_and_checks": ["A model of a step in thermal atomic layer etching. Materials and reagents are varied systematically, so this pair needn't be a known or workable etch. A star marks what is bound to the surface. Each gas is the one written molecule, though some would condense or form dimers, as those of Al and Ga do strongly. Plane-wave PAW DFT on slabs in the DFT code, with no zero-point terms. A learned potential proposed the structures, r²SCAN+rVV10 converged them, and any other method is a single point on those. This sort of step hasn't been checked against measurements on surfaces. RPBE has no dispersion term, so can put a state that dispersion binds, as it does a large adsorbed molecule, far too high. The methods' agreement is therefore also counted without it. A search with twice the effort and another seed led DFT to a highest saddle or a product over 0.1 eV lower in 8 of 28 repeated cases (by up to 1.19 eV), and to another sort of outcome in 3. On bare oxides alone, it found a lower one in 4 of 7."], "members": [{"member": "SnO₂", "note": "O* + Hacnac → O–H* + acnac*. acnac is 4-iminopent-2-en-2-olate. H goes to a bridging O that isn't bonded to that Sn atom. Its own record lists a doubt.", "r²SCAN+rVV10": -2.5, "HSE06-D3(BJ)": -2.42, "rev-vdW-DF2": -2.02, "RPBE": -0.41}, {"member": "TiO₂", "note": "O* + Hacnac → O–H* + acnac*. acnac is 4-iminopent-2-en-2-olate. H goes to a bridging O that isn't bonded to that Ti atom. Its own record lists a doubt.", "r²SCAN+rVV10": -1.49, "HSE06-D3(BJ)": -1.49, "rev-vdW-DF2": -1.19, "RPBE": 0.57, "ωB97M-V": -1.37}], "agreement": {"margin": 0.03, "all methods but RPBE": {"on_each_member's_sign": {"agree": 2, "disagree": 0}, "on_each_pair's_order": {"agree": 1, "disagree": 0}}, "all methods": {"on_each_member's_sign": {"agree": 1, "disagree": 1}, "on_each_pair's_order": {"agree": 1, "disagree": 0}}, "HSE06-D3(BJ) against r²SCAN+rVV10": {"on_each_member's_sign": {"agree": 2, "disagree": 0}, "on_each_pair's_order": {"agree": 1, "disagree": 0}, "mean_difference": 0.04, "mean_absolute_difference_as_percent_of_the_mean_size": 2.0, "mean_absolute_difference_in_changes_between_members_as_percent_of_their_mean_size": 7.9}, "rev-vdW-DF2 against r²SCAN+rVV10": {"on_each_member's_sign": {"agree": 2, "disagree": 0}, "on_each_pair's_order": {"agree": 1, "disagree": 0}, "mean_difference": 0.39, "mean_absolute_difference_as_percent_of_the_mean_size": 19.5, "mean_absolute_difference_in_changes_between_members_as_percent_of_their_mean_size": 17.8}, "RPBE against r²SCAN+rVV10": {"on_each_member's_sign": {"agree": 1, "disagree": 1}, "on_each_pair's_order": {"agree": 1, "disagree": 0}, "mean_difference": 2.08, "mean_absolute_difference_as_percent_of_the_mean_size": 104.0, "mean_absolute_difference_in_changes_between_members_as_percent_of_their_mean_size": 3.0}}}, {"quantity": "the adsorption energy, in eV", "methods_and_checks": ["A model of a step in thermal atomic layer etching. Materials and reagents are varied systematically, so this pair needn't be a known or workable etch. A star marks what is bound to the surface. Each gas is the one written molecule, though some would condense or form dimers, as those of Al and Ga do strongly. Plane-wave PAW DFT on slabs in the DFT code, with no zero-point terms. A learned potential proposed the structures, r²SCAN+rVV10 converged them, and any other method is a single point on those. This sort of step hasn't been checked against measurements on surfaces. RPBE has no dispersion term, so can put a state that dispersion binds, as it does a large adsorbed molecule, far too high. The methods' agreement is therefore also counted without it. A search with twice the effort and another seed led DFT to a highest saddle or a product over 0.1 eV lower in 8 of 28 repeated cases (by up to 1.19 eV), and to another sort of outcome in 3. On bare oxides alone, it found a lower one in 4 of 7."], "members": [{"member": "SnO₂", "note": "O* + Hacnac → O–H* + acnac*. acnac is 4-iminopent-2-en-2-olate. Its own record lists a doubt.", "r²SCAN+rVV10": -2.78, "HSE06-D3(BJ)": -2.68, "rev-vdW-DF2": -2.26, "RPBE": -0.64}, {"member": "TiO₂", "note": "O* + Hacnac → O–H* + acnac*. acnac is 4-iminopent-2-en-2-olate. Its own record lists a doubt.", "r²SCAN+rVV10": -2.12, "HSE06-D3(BJ)": -2.13, "rev-vdW-DF2": -1.78, "RPBE": -0.11, "ωB97M-V": -2.19}], "agreement": {"margin": 0.03, "all methods but RPBE": {"on_each_member's_sign": {"agree": 2, "disagree": 0}, "on_each_pair's_order": {"agree": 1, "disagree": 0}}, "all methods": {"on_each_member's_sign": {"agree": 2, "disagree": 0}, "on_each_pair's_order": {"agree": 1, "disagree": 0}}, "HSE06-D3(BJ) against r²SCAN+rVV10": {"on_each_member's_sign": {"agree": 2, "disagree": 0}, "on_each_pair's_order": {"agree": 1, "disagree": 0}, "mean_difference": 0.045, "mean_absolute_difference_as_percent_of_the_mean_size": 2.2, "mean_absolute_difference_in_changes_between_members_as_percent_of_their_mean_size": 16.7}, "rev-vdW-DF2 against r²SCAN+rVV10": {"on_each_member's_sign": {"agree": 2, "disagree": 0}, "on_each_pair's_order": {"agree": 1, "disagree": 0}, "mean_difference": 0.43, "mean_absolute_difference_as_percent_of_the_mean_size": 17.6, "mean_absolute_difference_in_changes_between_members_as_percent_of_their_mean_size": 27.3}, "RPBE against r²SCAN+rVV10": {"on_each_member's_sign": {"agree": 2, "disagree": 0}, "on_each_pair's_order": {"agree": 1, "disagree": 0}, "mean_difference": 2.08, "mean_absolute_difference_as_percent_of_the_mean_size": 84.7, "mean_absolute_difference_in_changes_between_members_as_percent_of_their_mean_size": 19.7}}}, {"quantity": "the reaction energy, in eV", "methods_and_checks": ["A model of a step in thermal atomic layer etching. Materials and reagents are varied systematically, so this pair needn't be a known or workable etch. A star marks what is bound to the surface. Each gas is the one written molecule, though some would condense or form dimers, as those of Al and Ga do strongly. Plane-wave PAW DFT on slabs in the DFT code, with no zero-point terms. A learned potential proposed the structures, r²SCAN+rVV10 converged them, and any other method is a single point on those. This sort of step hasn't been checked against measurements on surfaces. RPBE has no dispersion term, so can put a state that dispersion binds, as it does a large adsorbed molecule, far too high. The methods' agreement is therefore also counted without it. A search with twice the effort and another seed led DFT to a highest saddle or a product over 0.1 eV lower in 8 of 28 repeated cases (by up to 1.19 eV), and to another sort of outcome in 3. On bare oxides alone, it found a lower one in 4 of 7."], "members": [{"member": "SnO₂", "note": "O* + Hacnac → O–H* + acnac*. acnac is 4-iminopent-2-en-2-olate. The surface after is in the lowest form that was found with the ligand on that atom, and not the path's own. The surface's own O may have changed sites or bonds in it. Its own record lists a doubt.", "r²SCAN+rVV10": -3.12, "rev-vdW-DF2": -2.51, "RPBE": -0.99, "HSE06-D3(BJ)": -3.1}, {"member": "TiO₂", "note": "O* + Hacnac → O–H* + acnac*. acnac is 4-iminopent-2-en-2-olate. The surface after is in the lowest form that was found with the ligand on that atom, and not the path's own. The surface's own O may have changed sites or bonds in it. Its own record lists a doubt.", "r²SCAN+rVV10": -1.88, "rev-vdW-DF2": -1.52, "RPBE": 0.08, "HSE06-D3(BJ)": -1.96, "ωB97M-V": -2.0}], "agreement": {"margin": 0.03, "all methods but RPBE": {"on_each_member's_sign": {"agree": 2, "disagree": 0}, "on_each_pair's_order": {"agree": 1, "disagree": 0}}, "all methods": {"on_each_member's_sign": {"agree": 1, "disagree": 1}, "on_each_pair's_order": {"agree": 1, "disagree": 0}}, "rev-vdW-DF2 against r²SCAN+rVV10": {"on_each_member's_sign": {"agree": 2, "disagree": 0}, "on_each_pair's_order": {"agree": 1, "disagree": 0}, "mean_difference": 0.485, "mean_absolute_difference_as_percent_of_the_mean_size": 19.4, "mean_absolute_difference_in_changes_between_members_as_percent_of_their_mean_size": 20.2}, "HSE06-D3(BJ) against r²SCAN+rVV10": {"on_each_member's_sign": {"agree": 2, "disagree": 0}, "on_each_pair's_order": {"agree": 1, "disagree": 0}, "mean_difference": -0.03, "mean_absolute_difference_as_percent_of_the_mean_size": 2.0, "mean_absolute_difference_in_changes_between_members_as_percent_of_their_mean_size": 8.1}, "RPBE against r²SCAN+rVV10": {"on_each_member's_sign": {"agree": 1, "disagree": 1}, "on_each_pair's_order": {"agree": 1, "disagree": 0}, "mean_difference": 2.04, "mean_absolute_difference_as_percent_of_the_mean_size": 81.8, "mean_absolute_difference_in_changes_between_members_as_percent_of_their_mean_size": 13.7}}}]}